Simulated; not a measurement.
{"series": "Local modes of Al_Si–Cu_i in α-quartz SiO₂, by charge", "what_changes": "the charge", "about": "These values are gathered from the members' own records, and the series may have further members that aren't given here. A pair of members is compared in the methods that have both. The methods disagree on it if two put it in opposite orders, each by more than any stated margin, and it's otherwise too close to tell if one is within that margin. Signs are counted likewise. A percentage is null where the mean size is within the margin. Agreement between methods doesn't show that they're right.", "quantities": [{"quantity": "the harmonic wavenumber of the highest local vibrational mode of the defect's light atoms and their neighbours, in cm⁻¹", "methods_and_checks": ["Plane-wave PAW DFT in VASP, by finite displacements, in cells of 64 to 224 sites. Each method relaxes the defect itself, on one fixed lattice. A mode counts as local only outside the host's phonon bands, so a defect with none may still vibrate faster than one whose mode lies in a gap between them. Another method's value is for the mode that is highest in r²SCAN, though it may not be that method's own highest. It's r²SCAN's value times their ratio, which may be from a smaller cell or fewer k-points. A small v is a vacancy. For modes of heavier atoms, r²SCAN passed a check against 45 measured lines in semiconductors, with none in an oxide. It found no mode for one. Its harmonic values of the rest were 2.0% off on average and 9% at worst, and its changes between defects in one host were 8% off, with the right sign in 269 of the 270 that were over 3%. HSE06 was about 2% off, and PBEsol and RPBE 3 to 4% too low."], "members": [{"member": "0", "note": "In r²SCAN it lies in the gap between the host's phonon bands, from 861 to 1062 cm⁻¹. It's mostly a motion of the atoms about the light ones.", "r²SCAN": 999.0, "HSE06": 1015.0, "PBEsol": 971.0, "RPBE": 957.0}, {"member": "+1", "note": "In r²SCAN it lies in the gap between the host's phonon bands, from 861 to 1062 cm⁻¹. It's mostly a motion of the atoms about the light ones.", "r²SCAN": 962.0, "HSE06": 980.0, "PBEsol": 931.0, "RPBE": 916.0}], "agreement": {"margin": 10.0, "all methods": {"on_each_member's_sign": {"agree": 2, "disagree": 0}, "on_each_pair's_order": {"agree": 1, "disagree": 0}}, "HSE06 against r²SCAN": {"on_each_member's_sign": {"agree": 2, "disagree": 0}, "on_each_pair's_order": {"agree": 1, "disagree": 0}, "mean_difference": 17.0, "mean_absolute_difference_as_percent_of_the_mean_size": 1.7, "mean_absolute_difference_in_changes_between_members_as_percent_of_their_mean_size": 5.4}, "PBEsol against r²SCAN": {"on_each_member's_sign": {"agree": 2, "disagree": 0}, "on_each_pair's_order": {"agree": 1, "disagree": 0}, "mean_difference": -29.5, "mean_absolute_difference_as_percent_of_the_mean_size": 3.0, "mean_absolute_difference_in_changes_between_members_as_percent_of_their_mean_size": 8.1}, "RPBE against r²SCAN": {"on_each_member's_sign": {"agree": 2, "disagree": 0}, "on_each_pair's_order": {"agree": 1, "disagree": 0}, "mean_difference": -44.0, "mean_absolute_difference_as_percent_of_the_mean_size": 4.5, "mean_absolute_difference_in_changes_between_members_as_percent_of_their_mean_size": 10.8}}}]}